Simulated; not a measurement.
{"series": "Defects between the sites in wurtzite ZnO, at the charge +1", "what_changes": "the guest", "about": "These values are gathered from the members' own records, and the series may have further members that aren't given here. A pair of members is compared in the methods that have both. The methods disagree on it if two put it in opposite orders, each by more than any stated margin, and it's otherwise too close to tell if one is within that margin. Signs are counted likewise. A percentage is null where the mean size is within the margin. Agreement between methods doesn't show that they're right.", "quantities": [{"quantity": "the relaxation volume with the Fermi level tied to the conduction band's edge, in Å³", "methods_and_checks": ["Plane-wave PAW DFT, from supercells' stresses, with each method on its own lattice. Against measurements, and as a share of their mean size, HSE06 missed the volumes of 12 dopants in Si, Ge, GaAs and diamond by 20% on average, the pressure shifts of 16 levels in Si, Ge, GaAs and InP by 19%, and the traceless dipoles of 6 defects in Si and diamond by 26%, with every clear sign right. Most of those levels' shifts are largely the band's own. No other host was checked, and so no oxide or nitride."], "members": [{"member": "an interstitial H", "HSE06": 11.9, "DD-r²SCAN": 11.3, "r²SCAN": 11.1}, {"member": "an interstitial Li", "HSE06": 8.7, "DD-r²SCAN": 8.2, "r²SCAN": 8.0}, {"member": "an interstitial N", "HSE06": 17.7, "DD-r²SCAN": 17.0, "r²SCAN": 16.3}, {"member": "an interstitial O", "HSE06": 17.1, "DD-r²SCAN": 16.3, "HSEsol": 16.1}], "agreement": {"margin": 0.7, "all methods": {"on_each_member's_sign": {"agree": 4, "disagree": 0}, "on_each_pair's_order": {"agree": 5, "disagree": 0, "too_close_to_tell": 1}}, "DD-r²SCAN against HSE06": {"on_each_member's_sign": {"agree": 4, "disagree": 0}, "on_each_pair's_order": {"agree": 5, "disagree": 0, "too_close_to_tell": 1}, "mean_difference": -0.65, "mean_absolute_difference_as_percent_of_the_mean_size": 4.7, "mean_absolute_difference_in_changes_between_members_as_percent_of_their_mean_size": 3.1}, "r²SCAN against HSE06": {"on_each_member's_sign": {"agree": 3, "disagree": 0}, "on_each_pair's_order": {"agree": 3, "disagree": 0}, "mean_difference": -0.967, "mean_absolute_difference_as_percent_of_the_mean_size": 7.6, "mean_absolute_difference_in_changes_between_members_as_percent_of_their_mean_size": 7.8}}}]}